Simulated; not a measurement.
{"formula": "CsLa3CBr6", "space_group": "C2/m", "property": "band gap", "method": {"name": "HSE06, without phonons or spin–orbit coupling, but for the values that name the coupling", "program": "dft", "known_error": "In our tests on 27 semiconductors to which it gave under 1 eV, HSE06 missed the measured gap by 0.2 eV on average."}, "notes": ["Coordinates of k are in the reciprocal axes of the conventional cell."], "structure": {"cell": {"a": 9.012, "b": 17.815, "c": 9.14, "beta": 91.8}, "sites": [["Cs", "4g", 0, 0.1573, 0], ["La", "4h", 0, 0.3275, 0.5], ["La", "4i", 0.2317, 0, 0.5791], ["La", "4i", 0.4147, 0, 0.2314], ["C", "4h", 0, 0.46, 0.5], ["Br", "4i", 0.0869, 0, 0.2777], ["Br", "4i", 0.2842, 0, 0.9057], ["Br", "8j", 0.1117, 0.3338, 0.8193], ["Br", "8j", 0.1829, 0.1668, 0.6075]], "relaxed_in": "r²SCAN+rVV10", "starting_structure": "a guess, made by putting other elements into another crystal's structure, and relaxing or resizing it with learned potentials"}, "values": {"band_gap_eV": 0.87, "gap_type": "indirect", "valence_top_at": "zone-boundary point k = (0.5, 0.5, −0.5)", "conduction_bottom_at": "Γ", "least_direct_gap_eV": 0.98, "least_direct_gap_at": "zone-boundary point k = (0.5, 0.5, −0.5)", "band_gap_with_spin_orbit_eV": 0.87}, "ground_state": {"method": "r²SCAN+rVV10", "program": "dft", "energy_above_hull_meV_per_atom": 0, "band_gap_eV": 0.5, "magnetic_order": "none"}, "notes_on_the_results": {"notes": ["Spin–orbit coupling doesn't change the gap in r²SCAN on this structure, and so is taken not to change HSE06's.", "The remaining notes are on the crystal's structure and ground state.", "The crystal's relaxation began in space group P-1 with 22 atoms in the primitive cell, and ended within 0.03 Å of the higher symmetry of space group C2/m."]}, "run_times": {"this_property": ["HSE06 single point with band energies (22 atoms, 20 k-points, bands at 4 k-points): 46 s on 32 vCPUs (Intel Xeon).", "r²SCAN single point (22 atoms, 16 k-points): 40 s on 4 vCPUs (Intel Xeon).", "r²SCAN single point (22 atoms, 60 k-points): 24 s on 16 vCPUs (Intel Xeon).", "r²SCAN single point with band energies, 2 runs (22 atoms, 36 k-points): 35 s (bands at 34 k-points) and 45 s (bands at 68 k-points) on 16 vCPUs (Intel Xeon).", "r²SCAN+SOC single point with band energies (22 atoms, 3×3×3 k-mesh, with a search for the band edges over many further k-points): 81 s on 16 vCPUs (Intel Xeon).", "Together these used 77 vCPU-minutes.", "Of these, the runs added for a study of the band edges with spin–orbit coupling (methods run: r²SCAN, r²SCAN+SOC) used 52 vCPU-minutes.", "A calculation may also rest on runs that weren't added for it."]}}